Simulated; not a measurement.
{"material": "LuRh3B2", "structure_type": "space group P6/mmm", "space_group": "P6/mmm (191)", "method": "Plane-wave PAW DFT, on a perfect, fully ordered crystal. r²SCAN, PBEsol and RPBE each relaxed it at 0 K within its space group, and searched its primitive cell for a lower electronic or magnetic state. Each keeps its own lattice. The main method is r²SCAN, whose lattice and moments any further method takes, with no such search. Spin–orbit coupling is left out unless it's named. The values are thermal means at 295 K over the interpolated bands' Fermi surface, of both spins. ρλ is the resistivity times the mean free path if every state has the same path, and at equal specularity and reflection a lower one usually means that walls and grain boundaries cost less. Its mean is that of the mean conductivity. The ballistic conductance is per area of the named plane. Sheets are counted in the double-zone scheme where the space group sticks bands together. These values have no lab check of their own.", "conventional_cell_by_method": {"r²SCAN": {"a_A": 5.355, "c_A": 3.1071}, "PBEsol": {"a_A": 5.3241, "c_A": 3.0968}, "RPBE": {"a_A": 5.4162, "c_A": 3.1466}}, "primitive_cell_in_r²SCAN": {"vectors_A": [[5.355, 0.0, 0.0], [-2.6775, 4.6376, 0.0], [0.0, 0.0, 3.1071]], "fractional_sites": [["Lu", 0.0, 0.0, 0.0], ["Rh", 0.5, 0.0, 0.5], ["Rh", 0.0, 0.5, 0.5], ["Rh", 0.5, 0.5, 0.5], ["B", 0.3333, 0.6667, 0.0], ["B", 0.6667, 0.3333, 0.0]]}, "by_method": {"r²SCAN": {"rho_lambda_1e-16_ohm_m2": {"along a": 31.3, "along c": 5.73, "mean": 12.6}, "ballistic_conductance_1e15_S_m2": {"(0001)": 0.978, "(10-10)": 0.321, "(11-20)": 0.326, "(10-11)": 0.835, "mean over all planes": 0.596}, "area_of_both_spins_per_A2": 24.3, "mean_speed_1e5_m_s": 6.29, "states_per_eV_and_atom": 0.346}, "PBEsol": {"rho_lambda_1e-16_ohm_m2": {"along a": 32.2, "along c": 5.6, "mean": 12.5}, "ballistic_conductance_1e15_S_m2": {"(0001)": 0.995, "(10-10)": 0.318, "(11-20)": 0.322, "(10-11)": 0.848, "mean over all planes": 0.601}, "area_of_both_spins_per_A2": 24.5, "mean_speed_1e5_m_s": 6.14, "states_per_eV_and_atom": 0.351}, "RPBE": {"rho_lambda_1e-16_ohm_m2": {"along a": 33.1, "along c": 5.82, "mean": 12.9}, "ballistic_conductance_1e15_S_m2": {"(0001)": 0.96, "(10-10)": 0.308, "(11-20)": 0.313, "(10-11)": 0.817, "mean over all planes": 0.581}, "area_of_both_spins_per_A2": 23.7, "mean_speed_1e5_m_s": 5.92, "states_per_eV_and_atom": 0.374}, "r²SCAN with spin–orbit coupling": {"rho_lambda_1e-16_ohm_m2": {"along a": 31.7, "along c": 5.75, "mean": 12.7}, "ballistic_conductance_1e15_S_m2": {"(0001)": 0.973, "(10-10)": 0.318, "(11-20)": 0.323, "(10-11)": 0.829, "mean over all planes": 0.592}, "area_of_both_spins_per_A2": 24.1, "mean_speed_1e5_m_s": 6.25, "states_per_eV_and_atom": 0.344}, "LAK": {"rho_lambda_1e-16_ohm_m2": {"along a": 31.3, "along c": 5.73, "mean": 12.6}, "ballistic_conductance_1e15_S_m2": {"(0001)": 0.978, "(10-10)": 0.32, "(11-20)": 0.325, "(10-11)": 0.834, "mean over all planes": 0.596}, "area_of_both_spins_per_A2": 24.3, "mean_speed_1e5_m_s": 6.16, "states_per_eV_and_atom": 0.352}, "TASK": {"rho_lambda_1e-16_ohm_m2": {"along a": 31.5, "along c": 5.72, "mean": 12.6}, "ballistic_conductance_1e15_S_m2": {"(0001)": 0.979, "(10-10)": 0.32, "(11-20)": 0.325, "(10-11)": 0.834, "mean over all planes": 0.595}, "area_of_both_spins_per_A2": 24.3, "mean_speed_1e5_m_s": 6.91, "states_per_eV_and_atom": 0.318}, "HSE06": {"rho_lambda_1e-16_ohm_m2": {"along a": 31.1, "along c": 5.69, "mean": 12.5}, "ballistic_conductance_1e15_S_m2": {"(0001)": 0.982, "(10-10)": 0.317, "(11-20)": 0.322, "(10-11)": 0.839, "mean over all planes": 0.6}, "area_of_both_spins_per_A2": 24.5, "mean_speed_1e5_m_s": 6.92, "states_per_eV_and_atom": 0.319}}, "mean_rho_lambda": {"range_across_methods_as_percent_of_their_mean": 3.5, "over_copper's_in_the_same_functional": {"r²SCAN": 1.91, "PBEsol": 1.91, "RPBE": 1.87, "r²SCAN with spin–orbit coupling": 1.92, "LAK": 1.91, "TASK": 1.92, "HSE06": 1.9}}, "sheets_in_r²SCAN_at_0_K_with_at_least_1_percent_of_the_area": [{"copies": 2, "form": "open", "percent_of_the_area": 51.0, "mean_speed_1e5_m_s": 5.8}, {"copies": 1, "form": "closed, around electrons", "percent_of_the_area": 16.0, "mean_speed_1e5_m_s": 6.77}, {"copies": 2, "form": "open", "percent_of_the_area": 29.0, "mean_speed_1e5_m_s": 6.96}, {"copies": 1, "form": "closed, around electrons", "percent_of_the_area": 2.5, "mean_speed_1e5_m_s": 5.88}, {"copies": 2, "form": "closed, around holes", "percent_of_the_area": 1.1, "mean_speed_1e5_m_s": 2.73}], "percent_of_the_projected_states_within_0.1_eV_of_the_Fermi_level_in_r²SCAN": {"Lu s": 3, "Lu d": 16, "Rh s": 4, "Rh p": 3, "Rh d": 54, "B s": 2, "B p": 19}, "run_times": ["r²SCAN relaxation of the crystal, with a search for lower electronic states, in the DFT code (6 atoms): 35 s on 32 vCPUs (AMD EPYC).", "PBEsol relaxation of the crystal, with a search for lower electronic states, in the DFT code (6 atoms): 108 s on 32 vCPUs (Intel Xeon).", "RPBE relaxation of the crystal, with a search for lower electronic states, in the DFT code (6 atoms): 45 s on 32 vCPUs (AMD EPYC 9755).", "r²SCAN Fermi surface, in the DFT code (6 atoms): 12 s on 16 vCPUs (AMD EPYC).", "PBEsol Fermi surface, in the DFT code (6 atoms): 12 s on 16 vCPUs (Intel Xeon Platinum 8488C).", "RPBE Fermi surface, in the DFT code (6 atoms): 7 s on 16 vCPUs (AMD EPYC).", "r²SCAN with spin–orbit coupling Fermi surface, in the DFT code (6 atoms): 35 s on 16 vCPUs (Intel Xeon 6975P-C).", "LAK Fermi surface, in the DFT code (6 atoms): 19 s on 16 vCPUs (Intel Xeon).", "TASK Fermi surface, in the DFT code (6 atoms): 16 s on 16 vCPUs (AMD EPYC 9755).", "HSE06 Fermi surface, in the DFT code (6 atoms): 45 s on 16 vCPUs (Intel Xeon Platinum 8488C)."]}